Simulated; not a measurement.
{"property": "local vibrational modes of a defect", "host": "silicon", "formula": "Si", "defect": "Al on a site of Si paired with an interstitial Co", "symbol": "Al_Si–Co_i", "charge": "0", "space_group_of_the_host": "Fd-3m", "series": ["Local modes of Al on a site of Si paired with another defect, in silicon", "Local modes of Al_Si–Co_i in silicon, by charge", "Local modes of Al_Si–Co_i(0) across hosts"], "method": "Every value is calculated by DFT, and not measured, in the plane-wave PAW program VASP 6.6.1, and is in the meta-GGA r²SCAN unless it's under another method's name. The cell has 216 sites, on the lattice of r²SCAN in our DFT code, with one mean-value k-point, a cutoff of 500 eV and the PAW files Al, Co_pv and Si. Each run began with a rough one in PBEsol. The form and spin that it starts from were the lowest at this charge in HSE06, in a search of many sites, shapes and spins in our DFT code, on an earlier build, in which this charge is stable for some Fermi levels. That leaves out states whose carrier spreads into the host's bands. Such a search misses a lower form in about 4% of cases. r²SCAN relaxed that start, and moved the light atom (Al#1) by ±0.02 Å along three axes. The other force constants began as the perfect supercell's in r²SCAN, with guessed springs for new bonds. Those that a local mode needs were then calculated, by further moves along it, until at least 95% of it lay along calculated moves. That analysis is by our own code. To compare methods, r²SCAN, the screened hybrid HSE06 and the GGAs PBEsol and RPBE were each set to relax the defect in a cell of 64 sites with one k-point, and to move one light atom there along its stiffest axis. All keep that one lattice. Each method's own would change its values. There is no dispersion term, spin–orbit coupling, temperature or zero-point expansion of the lattice.", "lab_check": "For modes of heavier atoms, r²SCAN passed a check against 45 measured lines in semiconductors, with none in an oxide. It found no mode for one. Its harmonic values of the rest were 2.0% off on average and 9% at worst, and its changes between defects in one host were 8% off, with the right sign in 269 of the 270 that were over 3%. HSE06 was about 2% off, and PBEsol and RPBE 3 to 4% too low. Over both H and heavier atoms, 45 isotope shifts were 4.6% off. Most of the measured lines were read in abstracts, reviews and tables, and no mode in a gap of the host's bands was among them.", "known_error": "In four defects in silicon, a 2×2×2 k-mesh changed the local modes in this cell by at most 1.3%. But it changed the two of H beside Pt by 6% and 25%, and H beside Ag didn't converge on it, so a defect with a deep level and a soft bond can be much further off. Harder PAW files at 950 eV changed 115 defects' modes by 0.5% on average and 7% at most. Moving every atom changed three defects' by at most 0.2%. A mode near a band's edge can count as local in one cell and not in another, and one can be missed if it's weakly localised, above all in a gap, or if it lies mostly on a displaced neighbour. Under 1,000 cm⁻¹ HSE06's values, which come from its forces, are now and then rough. ", "definitions": "A local mode here lies outside the perfect crystal's phonon bands (over 1% above their top, or in a gap and 2.5% clear of them), and has at least 30% of its kinetic energy on the light atoms and their neighbours. The defect's other atoms may have modes of their own, which are given apart, and only where they were calculated and lie over 2% above the bands. The point group is that of the atoms within about 3 Å of the defect, to 0.05 Å. Modes that it makes degenerate are given as one, at their mean, since the cell's shape and its k-points can split them, and can lower the point group too. Wavenumbers are harmonic unless they're called anharmonic, and are for each element's commonest isotope. Whether a mode shows in infrared absorption or Raman scattering isn't calculated. A light atom's force constants and own wavenumbers are with every other atom held, along its three principal axes, and aren't lines of a spectrum. Its quartiles are those of the wavenumbers among which its kinetic energy along that axis is shared once all atoms move. Inside the host's bands these are rough, since they rest mostly on the perfect crystal's force constants, and are no sharp lines. A small v is a vacancy.", "notes": ["In the run with a net spin of 0 μB the energy stopped changing before the density was self-consistent, so that energy is rough.", "The partly guessed force constants suggest a further mode above the host's bands, on the defect's other atoms. It wasn't calculated, and may be false."], "structure_in_r²SCAN": {"shape": "One Co lies between the sites, with 1 Al at 2.41 Å and 9 Si at 2.46 to 2.78 Å. One Al lies on a 4-fold site of Si, with 4 Si at 2.38 to 2.46 Å and 1 Co at 2.41 Å. Those two atoms are 2.41 Å apart.", "point_group": "C3v", "atoms_Å": {"Al#1": "0.000 0.000 0.000", "Si#2": "-1.372 -1.372 1.375", "Co#3": "1.389 1.389 -1.389", "Si#4": "1.483 -1.288 -1.483", "Si#5": "1.483 1.483 1.288", "Si#6": "-1.288 1.483 -1.483"}, "largest_force_left_eV/Å": 0.007}, "electrons_in_r²SCAN": {"net_spin_μB": 2, "moments_in_the_atoms'_spheres_μB": {"Co#3": 1.63}, "least_gap_within_one_spin_at_the_k_point_eV": 0.99, "energies_of_other_net_spins_above_it_unrelaxed_with_64_sites_eV": {"0 μB, with every electron paired (opposed spins weren't tried, and may lie lower)": 0.94, "4 μB": 1.01}}, "top_of_the_host's_phonon_bands_in_r²SCAN": "519 cm⁻¹, from the force constants of a perfect cell of 216 sites.", "local_modes": "In r²SCAN none was found about Al#1, whose motion is shared among the host's own modes, or only weakly localised.", "light_atoms_in_r²SCAN": [{"atom": "Al#1", "neighbours_Å": {"Si#2": 2.378, "Co#3": 2.406, "Si#5": 2.461, "Si#4": 2.461, "Si#6": 2.461}, "principal_axes": [{"axis": "-0.58 -0.58 0.58", "force_constant_eV/Å²": 17.7, "own_wavenumber_cm⁻¹": 423, "quartiles_cm⁻¹": [230, 500, 510]}, {"axis": "0.18 0.60 0.78", "force_constant_eV/Å²": 8.32, "own_wavenumber_cm⁻¹": 290, "quartiles_cm⁻¹": [160, 280, 370]}, {"axis": "-0.80 0.56 -0.24", "force_constant_eV/Å²": 8.32, "own_wavenumber_cm⁻¹": 290, "quartiles_cm⁻¹": [160, 280, 370]}]}], "own_wavenumber_of_Al#1_along_its_stiffest_axis": {"by_method_with_64_sites_cm⁻¹": {"r²SCAN": 429, "HSE06": 425, "PBEsol": 426, "RPBE": 427, "r²SCAN on a shifted 2×2×2 k-mesh": 434}, "methods'_range_as_%_of_their_mean": 0.8}, "bonds_by_method_with_64_sites_Å": {"mean from Al#1 to Si#2, Si#5, Si#4 and Si#6": {"r²SCAN": 2.437, "HSE06": 2.441, "PBEsol": 2.443, "RPBE": 2.443, "r²SCAN on a shifted 2×2×2 k-mesh": 2.435}}, "host_crystal": {"primitive_cell_Å": ["0.0000 2.7221 -2.7221", "-2.7221 -2.7221 0.0000", "0.0000 2.7221 2.7221"], "supercell_matrices": {"216 sites": [[-3, -6, -3], [-3, 0, 3], [-3, 0, -3]], "64 sites": [[-2, -4, -2], [-2, 0, 2], [-2, 0, -2]]}}, "run_times": ["r²SCAN relaxation, force constants and local modes, in VASP, in the main cell (217 atoms): 15,146 s on 32 vCPUs (AMD EPYC).", "r²SCAN relaxation and displacements, in VASP, in the small cell (65 atoms): 721 s on 16 vCPUs (AMD EPYC).", "HSE06 relaxation and displacements, in VASP, in the small cell, begun again by direct minimisation as density mixing had failed (65 atoms): 5,583 s on 32 vCPUs (AMD EPYC).", "PBEsol relaxation and displacements, in VASP, in the small cell (65 atoms): 224 s on 16 vCPUs (AMD EPYC).", "RPBE relaxation and displacements, in VASP, in the small cell (65 atoms): 253 s on 16 vCPUs (AMD EPYC).", "r²SCAN relaxation and displacements, in VASP, in the small cell, on a 2×2×2 k-mesh (65 atoms): 1,556 s on 16 vCPUs (Intel Xeon).", "r²SCAN single point at another spin, in VASP, in the small cell, 2 runs (65 atoms): 149 to 162 s each on 16 vCPUs (AMD EPYC)."]}